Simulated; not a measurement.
{"series": "Ordered monolayers: R–SH → RS* + H*; bare rutile SnO₂(110); 1.86 molecules per nm²", "what_changes": "the tail", "about": "These values are gathered from the members' own records, and the series may have further members that aren't given here. A pair of members is compared in the methods that have both. The methods disagree on it if two put it in opposite orders, each by more than any stated margin, and it's otherwise too close to tell if one is within that margin. Signs are counted likewise. A percentage is null where the mean size is within the margin. Agreement between methods doesn't show that they're right.", "quantities": [{"quantity": "the energy of the equation, per molecule, in eV", "methods_and_checks": ["Plane-wave PAW DFT in VASP 6.6.1, at 0 K with no vibrations. rev-vdW-DF2 relaxed the structures, and r²SCAN+rVV10, optB88-vdW and BEEF-vdW are single points on those. These calculations missed our marks against measured monolayers, as their changes of work function are off by 69 to 87%, mostly too negative, and their energies are unchecked. A second, harder search of 55 random layers found a packing over 0.1 eV lower for 3 of them, by up to 0.3 eV (16%). It moved their changes of work function, which depend strongly on the packing, by about 0.14 eV (12%) on average, and by up to 1.6 eV."], "members": [{"member": "R = 1H,1H,2H,2H-perfluorohexyl", "rev-vdW-DF2": -2.35, "r²SCAN+rVV10": -2.68, "optB88-vdW": -2.63, "BEEF-vdW": -1.99}, {"member": "R = pentafluorophenyl", "rev-vdW-DF2": -2.35, "r²SCAN+rVV10": -2.72, "optB88-vdW": -2.59, "BEEF-vdW": -1.96}, {"member": "R = 1H,1H,2H,2H-perfluorodecyl", "rev-vdW-DF2": -2.64, "r²SCAN+rVV10": -3.03, "optB88-vdW": -3.12, "BEEF-vdW": -2.4}], "agreement": {"margin": 0.1, "all methods": {"on_each_member's_sign": {"agree": 3, "disagree": 0}, "on_each_pair's_order": {"agree": 2, "disagree": 0, "too_close_to_tell": 1}}, "r²SCAN+rVV10 against rev-vdW-DF2": {"on_each_member's_sign": {"agree": 3, "disagree": 0}, "on_each_pair's_order": {"agree": 2, "disagree": 0, "too_close_to_tell": 1}, "mean_difference": -0.363, "mean_absolute_difference_as_percent_of_the_mean_size": 14.9, "mean_absolute_difference_in_changes_between_members_as_percent_of_their_mean_size": 20.7}, "optB88-vdW against rev-vdW-DF2": {"on_each_member's_sign": {"agree": 3, "disagree": 0}, "on_each_pair's_order": {"agree": 2, "disagree": 0, "too_close_to_tell": 1}, "mean_difference": -0.333, "mean_absolute_difference_as_percent_of_the_mean_size": 13.6, "mean_absolute_difference_in_changes_between_members_as_percent_of_their_mean_size": 82.8}, "BEEF-vdW against rev-vdW-DF2": {"on_each_member's_sign": {"agree": 3, "disagree": 0}, "on_each_pair's_order": {"agree": 2, "disagree": 0, "too_close_to_tell": 1}, "mean_difference": 0.33, "mean_absolute_difference_as_percent_of_the_mean_size": 13.5, "mean_absolute_difference_in_changes_between_members_as_percent_of_their_mean_size": 51.7}}}, {"quantity": "the change of work function, in eV"}]}